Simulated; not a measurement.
{"series": "Adsorption of Hf(OtBu)4 on metals with adsorbed O", "what_changes": "the metal, with its usual cover of O", "about": "These values are gathered from the members' own records, and the series may have further members that aren't given here. A pair of members is compared in the methods that have both. The methods disagree on it if two put it in opposite orders, each by more than any stated margin, and it's otherwise too close to tell if one is within that margin. Signs are counted likewise. A percentage is null where the mean size is within the margin. Agreement between methods doesn't show that they're right.", "quantities": [{"quantity": "adsorption energy, in eV", "methods_and_checks": ["Plane-wave PAW DFT, with one adsorbate in a periodic slab's cell. A learned potential proposed the poses, r²SCAN+rVV10 relaxed the best, and the other functionals took its lowest structure, which they relaxed again on metals and left as it was elsewhere, so another form may be lower in them. Each value is for the lowest structure found in which the adsorbate stays whole, counted from the clean slab and the free adsorbate, and is negative for binding. A member that reacted in every start, or in effect in its lowest structure, is missing. Reactions weren't searched for and no barrier was calculated, so a member with no remark on a lower product may be only metastable too. Members can also differ in their cell, as each one's coverage shows, and unlike surfaces in their slab's thickness and in how fully they're ended."], "members": [{"member": "Mo(110), with half a layer of O in threefold hollows (2×1)", "note": "0.6 per nm²; Hf bonded to the surface's O at 2.10 Å; the search also met a lower product of a reaction, at -2.56 eV in r²SCAN+rVV10; its class is unchecked against measurements", "r²SCAN+rVV10": -1.69, "rev-vdW-DF2": -1.1}, {"member": "Ru(0001), with a quarter layer of O in hcp hollows (2×2)", "note": "0.6 per nm²; Hf bonded to the surface's O at 2.17 Å, with 1 Hf–O bond much stretched, with 1 Ru–O bond of the slab opened; its class is unchecked against measurements; its own record has a doubt", "r²SCAN+rVV10": -2.3, "rev-vdW-DF2": -1.56}, {"member": "W(110), with half a layer of O in threefold hollows (2×1)", "note": "0.6 per nm²; Hf bonded to the surface's O at 2.12 Å; the search also met a lower product of a reaction, at -1.99 eV in r²SCAN+rVV10; its class is unchecked against measurements", "r²SCAN+rVV10": -1.44, "rev-vdW-DF2": -0.89}], "agreement": {"margin": 0.05, "rev-vdW-DF2 against r²SCAN+rVV10": {"on_each_member's_sign": {"agree": 3, "disagree": 0}, "on_each_pair's_order": {"agree": 3, "disagree": 0}, "mean_difference": 0.627, "mean_absolute_difference_as_percent_of_the_mean_size": 34.6, "mean_absolute_difference_in_changes_between_members_as_percent_of_their_mean_size": 22.1}}}]}